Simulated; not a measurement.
{"material": "Pnma SrY₂O₄(001) on Pmn2₁ Cu₂HgSiSe₄(110)", "family": "junctions of semiconductors and insulators", "design": {"substrate": "Cu2HgSiSe4", "film": "SrY2O4", "fit": 1}, "method": "One abrupt interface between two stoichiometric slabs in vacuum, at 0 K, with the film strained to the substrate. Indices are on the axes of each space group's standard setting. Each crystal was relaxed beforehand in r²SCAN+rVV10 in VASP. The learned potential PET-MAD ranked its faces and endings, and with D3 chose the arrangement, and but for magnetic metals and some other magnets set the film's thinning and inner displacements and each slab's far face, which DFT holds as they are. r²SCAN+rVV10 in our DFT code (PAW, 480 eV, dipole correction) relaxed up to 6 Å on each side of the interface, and the same atoms of each slab alone, for up to three pairs of endings. The values are those of the pair with the highest work of separation less the cost of its two cuts, which is the potential's less what the bare slabs gain in DFT. Band edges are those of the unstrained bulk crystals in HSE06, plus any spin–orbit shift from r²SCAN in VASP, lined up by the atoms' potentials in each slab's middle, and followed to the interface along any field there.", "check_against_measurements": {"summary": "The valence offsets were compared with published measurements on 103 pairs, whatever face was measured, and the conduction offsets on 40, many of them derived from measured gaps. They were 0.91 and 0.93 eV off (root mean square). Half of the valence offsets were within 0.38 eV, but 19 missed by over 1 eV, and the worst by 3.9 eV. Sorted afterwards, those with a face that is said to be made neutral by a partly filled plane, or with a warning of a field, did no better than predicting no change, and those with a gap of over 6 eV were about 1.2 eV off. The work and the dipole are unchecked. About a fifth of the library was added after this comparison: most of its magnets, ordered alloys and semimetals, every crystal of over 24 atoms, and those with Pr, Nd or a noble gas.", "properties": {"valence offset": {"bar": "missed, with a mean error in a change of 0.92 eV, against a bar of 0.35 and 1.76 for predicting no change", "least_change_taken_as_resolved": "0.95 eV"}, "conduction offset": {"bar": "missed, with a mean error in a change of 0.70 eV, against a bar of 0.35 and 1.42 for predicting no change", "least_change_taken_as_resolved": "0.95 eV"}}}, "warnings": ["Spin–orbit coupling may close or invert Cu₂HgSiSe₄'s gap, which these edges don't allow for, so they may be out by a few tenths of an eV.", "Only those faces of SrY₂O₄ that have small cells were tried, so it may have one of lower energy.", "Nothing tests how far the two crystals would react in time, or whether this interface could be grown. Other faces, endings or oxygen contents can give very different values."], "caution": "Some of these results are doubtful; see the notes after them.", "substrate": {"formula": "Cu2HgSiSe4", "space_group": "Pmn2_1", "lattice_lengths_A": [8.003, 6.772, 6.574], "face": "(110)", "cells_in_the_ending": 1, "outer_planes_before_relaxing": "HgSe, CuSe at 0.4 Å, CuSe at 1.3 Å, SiSe at 1.8 Å", "on_the_relaxed_bare_face": "each element's outermost atom lies at a depth of 0.0 Å for Se, 0.7 Å for Hg, 1.1 Å for Cu and 1.7 Å for Si", "hse06_gap_eV": 1.04, "r2scan_rvv10_gap_without_spin_orbit_coupling_eV": 0.31, "spin_orbit_coupling_included": true, "bare_ionisation_energy_eV": 5.38, "bare_electron_affinity_eV": 4.34}, "film": {"formula": "SrY2O4", "space_group": "Pnma", "lattice_lengths_A": [10.03, 3.404, 11.889], "face": "(001)", "cells_in_the_ending": 1, "outer_planes_before_relaxing": "O, O at 0.5 Å, Sr at 0.8 Å, Y₂ at 1.3 Å", "on_the_relaxed_bare_face": "each element's outermost atom lies at a depth of 0.0 Å for O, 0.7 Å for Sr and 1.0 Å for Y", "note": "The lattice lengths are the unstrained crystal's, and the bare levels the strained film's.", "hse06_gap_eV": 5.3, "r2scan_rvv10_gap_without_spin_orbit_coupling_eV": 4.25, "spin_orbit_coupling_included": true, "bare_ionisation_energy_eV": 6.2, "bare_electron_affinity_eV": 0.9}, "fit": "2 cells of SrY₂O₄(001) on 1 of Cu₂HgSiSe₄(110), with [010] along [001], in 68.9 Å² and 192 atoms; the film is strained by +4.5% and −3.4% in the plane and +0.0% along its normal", "values": {"valence_offset_eV": -1.6, "conduction_offset_eV": 2.66, "work_of_separation_J_per_m2": 0.67, "shortest_distance_across_A": 1.86, "interface_dipole_eV": -0.78, "alignment": "straddling (type I), with the lower conduction edge in Cu₂HgSiSe₄ and the higher valence edge in Cu₂HgSiSe₄"}, "standard_errors": {}, "definitions": {"valence_offset_eV": "The film's valence edge less the substrate's.", "conduction_offset_eV": "The film's conduction edge less the substrate's.", "work_of_separation_J_per_m2": "The energy to part the interface into two relaxed slabs, with the film still strained.", "shortest_distance_across_A": "The shortest distance between an atom of the substrate and one of the film.", "interface_dipole_eV": "How far joining raises the film's levels against the substrate's, from where a common vacuum level puts them."}, "search": ["the learned potential PET-MAD, with D3's dispersion, relaxed 32 placings, and has a work of separation of 0.74 J/m² for this one", "Cu₂HgSiSe₄ ends, before relaxing and in one cell of its face, in HgSe, CuSe at 0.4 Å, CuSe at 1.3 Å, SiSe at 1.8 Å", "SrY₂O₄ ends, before relaxing and in one cell of its face, in O, O at 0.5 Å, Sr at 0.8 Å, Y₂ at 1.3 Å"], "other_endings": [], "bonding": "shortest distance across 1.86 Å (O–Cu, the film's atom first); contacts within 1.17 times their covalent radii and 0.7 Å of both atoms' shortest: O–Cu 2.9 per nm² at 1.86–2.02 Å, Y–Se 5.8 per nm² at 3.20–3.55 Å, Sr–Se 2.9 per nm² at 3.41–3.68 Å, Y–Hg 1.5 per nm² at 3.63 Å", "structure": {"cell_A": [[6.574, 0.0, 0.0], [0.0, 10.484, 0.0], [0.0, 0.0, 64.0]], "symbols": "Hg Se Cu Se Cu Se Si Se Se Si Se Cu Se Cu Se Hg Hg Se Cu Se Cu Se Si Se Se Si Se Cu Se Cu Se Hg Hg Se Cu Se Cu Se Si Se Se Si Se Cu Se Cu Se Hg Hg Se Cu Se Cu Se Si Se Se Si Se Cu Se Cu Se Hg Hg Se Cu Se Cu Se Si Se Se Si Se Cu Se Cu Se Hg O O Sr Y Y O O O O Y Y Sr O O O O Sr Y Y O O O O Y Y Sr O O O O Sr Y Y O O O O Y Y Sr O O O O Sr Y Y O O O O Y Y Sr O O O O Sr Y Y O O O O Y Y Sr O O O O Sr Y Y O O O O Y Y Sr O O O O Sr Y Y O O O O Y Y Sr O O O O Sr Y Y O O O O Y Y Sr O O", "substrate_atoms": 80, "positions_from_the_learned_potential_A": [[6.31, 10.17, 8.37], [3.85, 9.75, 7.71], [3.16, 1.23, 8.8], [0.99, 1.95, 8.23], [6.24, 6.21, 9.61], [4.08, 6.26, 8.81], [3.35, 8.3, 9.41], [1.03, 8.16, 9.5], [4.4, 2.77, 10.05], [0.1, 2.55, 10.24], [1.03, 4.6, 10.6], [3.46, 4.91, 10.65], [4.19, 9.03, 11.45], [0.02, 9.26, 11.38], [0.64, 1.05, 11.91], [3.31, 1.07, 11.85], [6.56, 5.49, 12.9], [3.91, 5.48, 12.91], [3.29, 7.77, 13.3], [0.91, 8.0, 13.32], [0.01, 1.87, 14.07], [4.2, 1.94, 14.29], [3.34, 4.05, 14.61], [1.05, 3.91, 14.78], [4.33, 8.8, 15.18], [0.05, 8.66, 15.35], [0.91, 0.29, 15.67], [3.29, 0.35, 15.89], [4.2, 4.71, 16.64], [0.01, 4.94, 16.66], [0.62, 7.23, 17.05], [3.28, 7.22, 17.06], [6.56, 1.12, 18.07], [3.91, 1.11, 18.08], [3.29, 3.39, 18.47], [0.91, 3.63, 18.49], [0.01, 7.98, 19.24], [4.2, 8.05, 19.46], [3.34, 10.15, 19.78], [1.05, 10.01, 19.95], [4.33, 4.43, 20.35], [0.05, 4.29, 20.52], [0.91, 6.4, 20.83], [3.29, 6.46, 21.06], [4.2, 0.33, 21.81], [0.01, 0.57, 21.83], [0.62, 2.85, 22.22], [3.28, 2.84, 22.23], [6.56, 7.23, 23.24], [3.91, 7.22, 23.25], [3.29, 9.5, 23.64], [0.91, 9.74, 23.66], [0.01, 3.61, 24.41], [4.2, 3.67, 24.63], [3.34, 5.78, 24.95], [1.05, 5.64, 25.12], [4.33, 0.06, 25.52], [0.05, 10.4, 25.69], [0.91, 2.02, 26.0], [3.29, 2.09, 26.23], [4.2, 6.44, 26.98], [0.01, 6.68, 27.0], [0.58, 8.98, 27.44], [3.16, 8.84, 27.16], [0.01, 2.77, 28.44], [3.91, 2.91, 28.4], [3.3, 5.21, 28.97], [0.89, 5.32, 28.72], [0.09, 9.65, 29.73], [4.21, 9.74, 29.68], [3.39, 1.32, 29.99], [1.1, 1.26, 30.33], [4.34, 6.51, 30.79], [0.06, 6.15, 30.67], [1.0, 8.05, 31.3], [5.2, 9.62, 31.81], [4.23, 1.87, 32.04], [0.09, 2.19, 32.28], [0.62, 4.64, 32.27], [3.35, 4.26, 31.59], [5.43, 4.21, 56.29], [0.5, 7.46, 55.59], [5.42, 1.96, 55.56], [5.43, 8.78, 55.17], [0.5, 5.2, 55.34], [0.49, 10.47, 55.06], [0.49, 2.98, 54.08], [5.42, 5.63, 53.62], [5.42, 8.9, 53.02], [5.42, 3.61, 52.61], [0.49, 10.47, 52.55], [0.49, 6.93, 52.26], [5.42, 1.37, 51.83], [0.49, 4.3, 51.36], [0.49, 9.55, 50.55], [5.42, 6.67, 50.04], [0.49, 1.8, 49.75], [0.49, 5.22, 49.34], [5.42, 8.86, 49.28], [5.42, 3.64, 48.89], [5.42, 0.51, 48.26], [0.49, 8.41, 47.71], [0.49, 5.28, 47.07], [0.49, 0.07, 46.69], [5.42, 3.7, 46.63], [5.42, 7.12, 46.21], [0.49, 2.25, 45.92], [5.42, 9.86, 45.42], [5.42, 4.62, 44.6], [0.49, 7.49, 44.1], [5.43, 1.88, 43.81], [5.42, 8.94, 43.4], [0.49, 5.31, 43.33], [0.49, 0.04, 42.95], [0.5, 3.17, 42.31], [5.42, 5.75, 41.76], [5.42, 8.88, 41.13], [5.42, 3.61, 40.74], [0.49, 10.46, 40.68], [0.49, 7.04, 40.27], [5.43, 1.43, 39.98], [0.49, 4.3, 39.47], [0.5, 9.42, 38.74], [5.41, 6.63, 38.21], [0.49, 1.76, 37.85], [0.5, 5.27, 37.48], [5.43, 8.83, 37.43], [5.44, 3.68, 37.03], [5.47, 0.38, 36.45], [0.49, 8.3, 35.87], [0.48, 5.29, 35.23], [0.51, 10.47, 34.79], [5.43, 3.65, 34.85], [5.46, 7.2, 34.35], [0.49, 2.23, 34.3], [5.41, 9.57, 33.65], [2.14, 4.21, 56.29], [3.78, 7.46, 55.59], [2.14, 1.96, 55.56], [2.14, 8.78, 55.17], [3.78, 5.2, 55.34], [3.78, 10.47, 55.06], [3.78, 2.98, 54.08], [2.14, 5.63, 53.62], [2.14, 8.9, 53.02], [2.14, 3.61, 52.61], [3.78, 10.47, 52.55], [3.78, 6.93, 52.26], [2.14, 1.37, 51.83], [3.78, 4.3, 51.36], [3.78, 9.55, 50.55], [2.14, 6.67, 50.04], [3.78, 1.8, 49.75], [3.78, 5.22, 49.34], [2.14, 8.86, 49.28], [2.14, 3.64, 48.89], [2.14, 0.51, 48.26], [3.78, 8.41, 47.71], [3.78, 5.28, 47.07], [3.78, 0.07, 46.69], [2.14, 3.7, 46.63], [2.14, 7.12, 46.21], [3.78, 2.25, 45.92], [2.14, 9.86, 45.42], [2.14, 4.62, 44.6], [3.78, 7.49, 44.1], [2.14, 1.88, 43.81], [2.14, 8.94, 43.4], [3.78, 5.31, 43.33], [3.78, 0.04, 42.95], [3.78, 3.17, 42.31], [2.14, 5.75, 41.76], [2.14, 8.88, 41.13], [2.14, 3.61, 40.74], [3.78, 10.46, 40.68], [3.78, 7.04, 40.27], [2.14, 1.43, 39.98], [3.78, 4.3, 39.47], [3.78, 9.44, 38.73], [2.16, 6.63, 38.21], [3.78, 1.78, 37.69], [3.78, 5.23, 37.48], [2.14, 8.83, 37.42], [2.12, 3.69, 37.03], [2.09, 0.39, 36.46], [3.8, 8.3, 35.87], [3.79, 5.27, 34.96], [3.76, 0.02, 34.79], [2.13, 3.65, 34.86], [2.14, 7.29, 34.29], [3.78, 2.28, 34.96], [2.15, 9.63, 33.75]], "relaxed_positions_A": [[6.31, 10.17, 8.37], [3.85, 9.75, 7.71], [3.16, 1.23, 8.8], [0.99, 1.95, 8.23], [6.24, 6.21, 9.61], [4.08, 6.26, 8.81], [3.35, 8.3, 9.41], [1.03, 8.16, 9.5], [4.4, 2.77, 10.05], [0.1, 2.55, 10.24], [1.03, 4.6, 10.6], [3.46, 4.91, 10.65], [4.19, 9.03, 11.45], [0.02, 9.26, 11.38], [0.64, 1.05, 11.91], [3.31, 1.07, 11.85], [6.56, 5.49, 12.9], [3.91, 5.48, 12.91], [3.29, 7.77, 13.3], [0.91, 8.0, 13.32], [0.01, 1.87, 14.07], [4.2, 1.94, 14.29], [3.34, 4.05, 14.61], [1.05, 3.91, 14.78], [4.33, 8.8, 15.18], [0.05, 8.66, 15.35], [0.91, 0.29, 15.67], [3.29, 0.35, 15.89], [4.2, 4.71, 16.64], [0.01, 4.94, 16.66], [0.62, 7.23, 17.05], [3.28, 7.22, 17.06], [6.56, 1.12, 18.07], [3.91, 1.11, 18.08], [3.29, 3.39, 18.47], [0.91, 3.63, 18.49], [0.01, 7.98, 19.24], [4.2, 8.05, 19.46], [3.34, 10.15, 19.78], [1.05, 10.01, 19.95], [4.33, 4.43, 20.35], [0.05, 4.29, 20.52], [0.91, 6.4, 20.83], [3.29, 6.46, 21.06], [4.2, 0.33, 21.81], [0.01, 0.57, 21.83], [0.62, 2.85, 22.22], [3.28, 2.84, 22.23], [6.56, 7.23, 23.24], [3.91, 7.22, 23.25], [3.29, 9.5, 23.64], [0.91, 9.74, 23.66], [0.01, 3.61, 24.41], [4.2, 3.67, 24.63], [3.34, 5.78, 24.95], [1.05, 5.64, 25.12], [4.33, 0.06, 25.52], [0.05, 10.4, 25.69], [0.91, 2.02, 26.0], [3.29, 2.09, 26.23], [4.2, 6.44, 26.98], [0.01, 6.68, 27.0], [0.63, 8.96, 27.4], [3.27, 8.93, 27.35], [0.02, 2.76, 28.47], [3.92, 2.88, 28.4], [3.32, 5.2, 28.92], [0.9, 5.31, 28.71], [0.06, 9.7, 29.63], [4.21, 9.71, 29.79], [3.4, 1.33, 30.03], [1.09, 1.26, 30.36], [4.35, 6.49, 30.76], [0.06, 6.13, 30.67], [0.98, 8.08, 31.25], [5.52, 9.47, 31.83], [4.25, 1.91, 32.06], [0.09, 2.17, 32.33], [0.64, 4.63, 32.27], [3.26, 4.27, 31.55], [5.4, 4.2, 56.36], [0.47, 7.44, 55.66], [5.4, 1.95, 55.62], [5.4, 8.77, 55.24], [0.47, 5.19, 55.41], [0.47, 10.46, 55.12], [0.47, 2.97, 54.15], [5.4, 5.62, 53.69], [5.4, 8.89, 53.08], [5.4, 3.6, 52.68], [0.47, 10.46, 52.62], [0.47, 6.92, 52.32], [5.4, 1.36, 51.89], [0.47, 4.29, 51.42], [0.47, 9.53, 50.61], [5.4, 6.66, 50.11], [0.47, 1.79, 49.82], [0.47, 5.21, 49.4], [5.4, 8.84, 49.34], [5.4, 3.63, 48.96], [5.4, 0.5, 48.32], [0.47, 8.4, 47.77], [0.47, 5.27, 47.14], [0.47, 0.05, 46.75], [5.4, 3.69, 46.69], [5.4, 7.11, 46.28], [0.47, 2.24, 45.98], [5.4, 9.85, 45.48], [5.4, 4.61, 44.67], [0.47, 7.48, 44.17], [5.4, 1.87, 43.87], [5.4, 8.93, 43.46], [0.47, 5.3, 43.4], [0.47, 0.03, 43.01], [0.47, 3.16, 42.38], [5.4, 5.74, 41.83], [5.4, 8.87, 41.2], [5.4, 3.6, 40.81], [0.47, 10.45, 40.75], [0.47, 7.03, 40.33], [5.4, 1.41, 40.04], [0.47, 4.29, 39.54], [0.48, 9.43, 38.78], [5.38, 6.62, 38.24], [0.47, 1.73, 37.95], [0.47, 5.24, 37.55], [5.4, 8.83, 37.49], [5.41, 3.65, 37.09], [5.44, 0.37, 36.49], [0.46, 8.3, 35.92], [0.45, 5.27, 35.29], [0.49, 10.46, 34.85], [5.4, 3.62, 34.94], [5.42, 7.18, 34.46], [0.46, 2.22, 34.32], [5.39, 9.55, 33.69], [2.12, 4.2, 56.36], [3.76, 7.44, 55.66], [2.11, 1.95, 55.62], [2.12, 8.77, 55.24], [3.76, 5.19, 55.41], [3.76, 10.46, 55.12], [3.76, 2.97, 54.15], [2.11, 5.62, 53.69], [2.11, 8.89, 53.08], [2.11, 3.6, 52.68], [3.76, 10.46, 52.62], [3.76, 6.92, 52.32], [2.11, 1.36, 51.89], [3.76, 4.29, 51.42], [3.76, 9.53, 50.61], [2.11, 6.66, 50.11], [3.76, 1.79, 49.82], [3.76, 5.21, 49.4], [2.11, 8.84, 49.34], [2.11, 3.63, 48.96], [2.11, 0.5, 48.32], [3.76, 8.4, 47.77], [3.76, 5.27, 47.14], [3.76, 0.05, 46.75], [2.11, 3.69, 46.69], [2.11, 7.11, 46.28], [3.76, 2.24, 45.98], [2.11, 9.85, 45.48], [2.11, 4.61, 44.67], [3.76, 7.48, 44.17], [2.11, 1.87, 43.87], [2.11, 8.93, 43.46], [3.76, 5.3, 43.4], [3.76, 0.03, 43.01], [3.76, 3.16, 42.38], [2.11, 5.74, 41.83], [2.11, 8.87, 41.2], [2.11, 3.6, 40.81], [3.76, 10.45, 40.75], [3.76, 7.03, 40.33], [2.11, 1.41, 40.04], [3.76, 4.29, 39.54], [3.75, 9.45, 38.77], [2.13, 6.62, 38.24], [3.76, 1.75, 37.78], [3.76, 5.21, 37.56], [2.12, 8.82, 37.48], [2.1, 3.66, 37.08], [2.07, 0.38, 36.5], [3.78, 8.3, 35.91], [3.76, 5.23, 35.01], [3.74, 0.01, 34.84], [2.11, 3.63, 34.93], [2.11, 7.28, 34.37], [3.75, 2.25, 34.97], [2.12, 9.6, 33.8]], "largest_force_eV_per_A": 0.048}, "notes_on_the_results": {"warnings": ["The joined cell has rearranged, moving an atom of Cu in Cu₂HgSiSe₄ by 2.6 Å, and another search could end elsewhere."]}, "run_times": ["structure search with the learned potential PET-MAD and D3 (192 atoms): 236 s on 16 vCPUs (Intel Xeon).", "r²SCAN+rVV10 potentials and edges of a bulk crystal in our DFT code, 2 runs (16 to 28 atoms): 9 to 11 s each on 16 vCPUs (AMD EPYC).", "HSE06 band edges of a bulk crystal in our DFT code (16 atoms): 12 s on 16 vCPUs (AMD EPYC).", "HSE06 band edges of a bulk crystal in our DFT code (28 atoms): 7 s on 60 vCPUs (AMD EPYC).", "r²SCAN+rVV10 relaxation of a slab in our DFT code, 4 runs (80 to 192 atoms): 126 to 4,061 s each on 16 vCPUs (AMD EPYC, Intel Xeon).", "r²SCAN+rVV10 single point of a slab in our DFT code, 3 runs (80 to 192 atoms): 89 to 785 s each on 16 vCPUs (AMD EPYC, Intel Xeon)."]}